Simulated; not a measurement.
{"series": "Paramagnetic pairs with Li on a site of Ga in wurtzite GaN, at the charge -2", "what_changes": "its partner (a small v is a vacancy)", "about": "These values are gathered from the members' own records, and the series may have further members that aren't given here. A pair of members is compared in the methods that have both. The methods disagree on it if two put it in opposite orders, each by more than any stated margin, and it's otherwise too close to tell if one is within that margin. Signs are counted likewise. A percentage is null where the mean size is within the margin. Agreement between methods doesn't show that they're right.", "quantities": [{"quantity": "the principal hyperfine coupling of ⁶⁹Ga, for the shell and along the axis where it's largest in HSE06, in MHz", "methods_and_checks": ["These are calculated by DFT in VASP, in HSE06, a dielectric-dependent PBE0, r²SCAN and PBEsol, all at HSE06's static structure, with no spin–orbit coupling. Even in the hybrids, a small isotropic part can be off by tens of per cent or more for that reason, as each record's tests on radicals show. Each cell has one k-point. For the same spin density a coupling goes as 1/S. Against measured couplings, HSE06's median error in size was 7% for nuclei other than transition-metal guests' own, which passed our check, and 39% for those, which missed it: d³ and d⁵ ions were too small, and the d⁷ and d⁸ ions of Co, Ni and Cu too large."], "members": [{"member": "Be_Ga, S = 1/2", "HSE06": -114.0, "DD-PBE0": -109.0, "r²SCAN": -117.0, "PBEsol": -97.6}, {"member": "Ca_Ga, S = 1/2", "HSE06": -108.0, "DD-PBE0": -103.0, "r²SCAN": -108.0, "PBEsol": -85.4}, {"member": "F_i, S = 1/2", "HSE06": -103.0, "DD-PBE0": -98.5, "r²SCAN": -104.0, "PBEsol": -86.7}, {"member": "Fe_Ga, S = 5/2", "HSE06": 18.7, "DD-PBE0": 20.3, "r²SCAN": 21.5, "PBEsol": 26.5}, {"member": "Mn_Ga, S = 2", "HSE06": 36.9, "DD-PBE0": 38.1, "r²SCAN": 43.3, "PBEsol": 44.9}], "agreement": {"margin": 1.0, "all methods": {"on_each_member's_sign": {"agree": 5, "disagree": 0}, "on_each_pair's_order": {"agree": 9, "disagree": 1}}, "DD-PBE0 against HSE06": {"on_each_member's_sign": {"agree": 5, "disagree": 0}, "on_each_pair's_order": {"agree": 10, "disagree": 0}, "mean_difference": 3.46, "mean_absolute_difference_as_percent_of_the_mean_size": 4.5, "mean_absolute_difference_in_changes_between_members_as_percent_of_their_mean_size": 2.6}, "r²SCAN against HSE06": {"on_each_member's_sign": {"agree": 5, "disagree": 0}, "on_each_pair's_order": {"agree": 10, "disagree": 0}, "mean_difference": 1.04, "mean_absolute_difference_as_percent_of_the_mean_size": 3.5, "mean_absolute_difference_in_changes_between_members_as_percent_of_their_mean_size": 5.3}, "PBEsol against HSE06": {"on_each_member's_sign": {"agree": 5, "disagree": 0}, "on_each_pair's_order": {"agree": 9, "disagree": 1}, "mean_difference": 14.2, "mean_absolute_difference_as_percent_of_the_mean_size": 18.7, "mean_absolute_difference_in_changes_between_members_as_percent_of_their_mean_size": 8.9}}}, {"quantity": "the principal hyperfine coupling of ¹⁴N, for the shell and along the axis where it's largest in HSE06, in MHz", "methods_and_checks": ["These are calculated by DFT in VASP, in HSE06, a dielectric-dependent PBE0, r²SCAN and PBEsol, all at HSE06's static structure, with no spin–orbit coupling. Even in the hybrids, a small isotropic part can be off by tens of per cent or more for that reason, as each record's tests on radicals show. Each cell has one k-point. For the same spin density a coupling goes as 1/S. Against measured couplings, HSE06's median error in size was 7% for nuclei other than transition-metal guests' own, which passed our check, and 39% for those, which missed it: d³ and d⁵ ions were too small, and the d⁷ and d⁸ ions of Co, Ni and Cu too large."], "members": [{"member": "Be_Ga, S = 1/2", "HSE06": 102.0, "DD-PBE0": 97.8, "r²SCAN": 123.0, "PBEsol": 76.8}, {"member": "Ca_Ga, S = 1/2", "HSE06": 104.0, "DD-PBE0": 100.0, "r²SCAN": 124.0, "PBEsol": 75.7}, {"member": "F_i, S = 1/2", "HSE06": 113.0, "DD-PBE0": 109.0, "r²SCAN": 138.0, "PBEsol": 92.5}, {"member": "Fe_Ga, S = 5/2", "HSE06": 8.1, "DD-PBE0": 8.12, "r²SCAN": 9.48, "PBEsol": 7.98}, {"member": "Mn_Ga, S = 2", "HSE06": -6.04, "DD-PBE0": -4.85, "r²SCAN": -4.15, "PBEsol": -2.13}], "agreement": {"margin": 1.0, "all methods": {"on_each_member's_sign": {"agree": 5, "disagree": 0}, "on_each_pair's_order": {"agree": 9, "disagree": 1}}, "DD-PBE0 against HSE06": {"on_each_member's_sign": {"agree": 5, "disagree": 0}, "on_each_pair's_order": {"agree": 10, "disagree": 0}, "mean_difference": -2.2, "mean_absolute_difference_as_percent_of_the_mean_size": 4.0, "mean_absolute_difference_in_changes_between_members_as_percent_of_their_mean_size": 4.4}, "r²SCAN against HSE06": {"on_each_member's_sign": {"agree": 5, "disagree": 0}, "on_each_pair's_order": {"agree": 9, "disagree": 0, "too_close_to_tell": 1}, "mean_difference": 13.9, "mean_absolute_difference_as_percent_of_the_mean_size": 20.8, "mean_absolute_difference_in_changes_between_members_as_percent_of_their_mean_size": 19.9}, "PBEsol against HSE06": {"on_each_member's_sign": {"agree": 5, "disagree": 0}, "on_each_pair's_order": {"agree": 9, "disagree": 1}, "mean_difference": -14.0, "mean_absolute_difference_as_percent_of_the_mean_size": 23.4, "mean_absolute_difference_in_changes_between_members_as_percent_of_their_mean_size": 26.8}}}]}